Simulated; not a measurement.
{"title": "Electromigration barriers: the Si vacancy in CaSi2", "crystal": {"formula": "CaSi2", "structure": "space group R-3m", "space group": "R-3m (166)", "r²SCAN conventional cell's edges in Å, and its angles": [3.869, 3.869, 30.319, 90.0, 90.0, 120.0]}, "method": "Plane-wave PAW DFT in our DFT code, in a periodic cell of 96 sites, at the perfect crystal's lattice at 0 K, with no spin–orbit coupling or zero-point energy. The learned potential PET-MAD proposed the starting structures, and gives none of the values. Structures and vibrations are r²SCAN's, without spin, with 0.25 eV of Gaussian smearing and k-points about 0.23 Å⁻¹ apart. Energies are single points on an interpolated mesh that is three times as fine, extrapolated from 0.15 eV of smearing to none, each with a search for lower electronic and magnetic states at 0.41 Å⁻¹. PBEsol and RPBE take those structures, scaled to their own volumes of the crystal. The smooth cutoff's middle is 360 eV in r²SCAN and 360 eV in the others. Each energy is corrected to zero pressure, by r²SCAN's stress and bulk modulus.", "lab_check": "This method missed its lab check. The main method differed from the measured values of 12 energies of vacancies' formation and migration by 12% on average; 5 elements' activation energies of self-diffusion by 3% on average; 5 elements' diffusion coefficients at high temperatures by a factor of 6.9 on average (all too low); 7 tracers' activation energies in compounds by 27% on average (5 too high); and 4 tracers' diffusion coefficients in compounds by a factor of 110 on average (all too low). Those are in Al, Co, Cu, Mo, MoSi2, Ni2Si, Ni3Al, NiAl, TiAl and W, and we found no firm value for Ru, Rh or Ir. Only the compounds' tracers were outside our limits. Compounds were taken as exactly stoichiometric, though a slight excess of one element can move their energies by more than these misses.", "our_tests": "In r²SCAN, in five or six crystals of high symmetry, cells of over twice the size moved 24 single defects' formation energies by 2% on average (0.13 eV at most), and 10 vacancies' barriers by 2% (0.08 eV). One of those cells' 9 searches for an interstitial missed its lowest form, by 0.2 eV. Denser k-points moved such energies by under 1% on average, and prefactors by up to threefold. A second search, on another potential, repeated 20 of 20 defects' barriers, and VASP's single points differed on 13 by under 1% on average (0.04 eV at most). A search can still miss a lower form or route. ", "about": "As this defect travels it carries 1 Si atom the other way. A migration barrier is the highest saddle of the lowest route found on which the defect advances without end, over the lowest form that has the same atoms, which needn't lie on that route. How much it carries depends on its number too, so the activation energy adds its formation energy, with atoms taken from or given to the bulk. That is an effective energy at 300 °C, with the chemical potentials that the bulk's single defects set at the exact composition. Rates are from classical harmonic transition-state theory, with the forms in equilibrium with each other, and are poor for barriers under about 0.15 eV. All methods use r²SCAN's vibrations of all the free atoms, in which any mode under 1.0 THz counts as that, but for a saddle's unstable one. Diffusion is that of a walk on the listed hops. A hop with no prefactor of its own takes that of r²SCAN's limiting one, and a form with no vibrations of its own takes the entropy of r²SCAN's lowest. The walk's count of parallel paths can be threefold off. The temperatures stand for a working chip, an accelerated test and the hottest step in making its wiring, at zero pressure. The current's force isn't calculated here. Lengths are in Å, volumes in Å³, charges in e and moments in μB. Directions have three indices. Bader charges are rough, and are left out where the program found their basins unstable.", "search": {"about": "The potential tried hops of near atoms of either element into an empty site, and of two in a chain where one alone fell back. The defect had to stay within about 5 Å across, with at most three further misplaced atoms or empty sites. It sought no saddle over 7 eV. r²SCAN screened the likely hops by single points, and refined the lowest routes by climbing-image elastic bands.", "on the potential": {"forms": 30, "elastic bands": 474}, "in r²SCAN": {"single points": 21, "relaxations": 2, "elastic bands": 4}}, "effective formation energy of its lowest form, eV": {"r²SCAN": 0.99, "PBEsol": 1.08, "RPBE": 0.81, "spread": "0.26 eV, or 27% of their mean size"}, "supercell": [[0.0, -8.9353, 10.1064], [-7.7382, -4.4676, -10.1064], [7.7382, -4.4676, -10.1064]], "perfect crystal, in r²SCAN": {"Si": {"mean Bader charge": -0.68, "mean Bader volume": 25.48}, "Ca": {"mean Bader charge": 1.35, "mean Bader volume": 14.6}}, "forms, with energies over each method's lowest": [{"form": 1, "energy, eV": {"r²SCAN": 0.0, "PBEsol": 0.0, "RPBE": 0.0}, "in r²SCAN": {"parts": [{"part": "Si vacancy", "site's multiplicity and symmetry": "6, 3m", "neighbours": {"Si": "3 at 2.10"}, "neighbours in the perfect cell": {"Si": "3 at 2.38"}, "neighbours' mean Bader charges": {"Si": -0.78}}], "structure": {"elements, in order": "Si63Ca32", "positions": [[1.9346, -5.5849, -9.6934], [1.9346, -14.5198, -4.5816], [-5.8036, -10.0522, -5.5424], [-0.0298, -2.2625, -0.3511], [-0.0151, -11.1821, 0.4031], [-0.003, -11.1635, -4.5818], [-0.0011, -11.1782, -15.643], [5.8055, -12.2848, -0.4014], [-1.9315, -7.8164, 0.3798], [-1.9295, -7.8155, -4.5796], [-1.944, -7.8237, -15.6226], [-1.9443, -10.012, -10.4575], [5.8, -5.5648, -9.7033], [-1.9281, -10.0523, 5.5243], [-1.942, -10.0467, -5.5364], [3.8293, -8.9463, -0.3511], [3.8504, -8.9416, -9.7028], [-3.8656, -4.4733, -4.5819], [-3.8778, -13.399, -5.5366], [-3.8395, -6.73, -10.4577], [3.884, -11.1821, 0.4031], [3.8723, -11.1633, -4.5817], [-3.868, -6.711, -5.5365], [-5.8039, -12.2847, -0.4123], [1.9344, -7.6039, 0.1531], [1.9345, -7.7971, -4.5678], [1.9347, -7.8214, -15.633], [1.9346, -10.0541, -10.5078], [-5.8038, -5.5885, -9.7265], [1.9345, -10.0582, 5.5267], [1.9346, -10.0414, -5.5158], [0.0015, -13.4035, -10.5187], [0.1846, -4.5739, 0.1546], [0.0184, -4.478, -4.568], [-0.0026, -13.4015, -5.5266], [-0.0009, -6.702, -10.503], [0.0002, -15.6364, -9.7031], [0.0007, -6.7013, 5.5151], [-0.0085, -6.7062, -5.5299], [-1.9365, -12.2849, -0.4013], [-1.9376, -12.2839, -9.7267], [5.7986, -7.8155, -4.5796], [-1.9252, -3.3561, -5.5162], [-1.9246, -5.5445, -0.3512], [-1.9309, -5.5649, -9.7033], [-1.9413, -14.5199, -4.5821], [5.8112, -10.0467, -5.5364], [-3.8706, -8.9361, -0.4122], [-4.0539, -9.0418, -9.9522], [3.8508, -4.4782, -4.5681], [3.8717, -13.4012, -5.5266], [3.8701, -6.7019, -10.5032], [-3.8696, -11.169, 0.4033], [-3.8696, -11.1687, -4.5913], [3.8775, -6.7063, -5.5299], [1.9344, -12.2855, -0.3966], [1.9346, -12.2861, -9.7032], [-5.8037, -7.8189, -4.5914], [1.9347, -3.3411, -5.5302], [0.0396, -8.9465, -0.3509], [0.019, -8.9418, -9.7028], [-0.0035, -8.9406, -14.6883], [0.0086, -8.9316, 4.5697], [-5.8037, -10.0523, -2.4472], [1.9345, -14.5198, -7.6746], [-0.0209, -11.1586, -12.5234], [-0.0063, -11.1635, -7.6802], [-1.9719, -7.8398, -12.5136], [-2.0042, -7.8585, -7.7693], [-1.915, -10.0392, -2.4168], [-1.9265, -10.0494, 2.4258], [-3.8706, -13.4262, -2.417], [-3.8675, -4.4761, -7.6802], [-3.8482, -6.6912, -2.4171], [3.8755, -11.1635, -7.6801], [1.9346, -7.8223, -12.5391], [1.9345, -7.8122, -7.6631], [1.9345, -10.0091, -2.4068], [1.9345, -9.9715, 2.3366], [-0.0036, -13.401, -2.4326], [0.0054, -4.4707, -7.6636], [0.0165, -6.6919, -2.3314], [0.0183, -6.691, 2.3535], [-1.8973, -3.3722, -2.4073], [5.8731, -7.8583, -7.7691], [5.7842, -10.0391, -2.4168], [-1.9428, -14.517, -7.6805], [3.8726, -13.4008, -2.4326], [3.8636, -4.4706, -7.6635], [3.8526, -6.6916, -2.3312], [-3.8874, -11.1585, -7.753], [1.9346, -3.3703, -2.3311], [-5.8036, -7.8395, -7.7528], [0.0014, -8.9587, 7.6893], [-0.0017, -8.9435, -17.7866]]}}}, {"form": 2, "energy, eV": {"r²SCAN": 1.81, "PBEsol": 1.75, "RPBE": 1.64}, "in r²SCAN": {"parts": [{"part": "Si vacancy", "site's multiplicity and symmetry": "6, 3m"}]}}], "hops, with energies likewise": [{"hop": 1, "from form": 1, "to form": 1, "moves": ["Si goes 1.83 Å, from Si's site to Si's site"], "saddle, eV": {"r²SCAN": 0.36, "PBEsol": 0.05, "RPBE": 0.25}, "r²SCAN Vineyard prefactor from form 1, THz": 31.0}, {"hop": 2, "from form": 2, "to form": 2, "moves": ["Si goes 2.54 Å, from Si's site to Si's site"], "saddle, eV": {"r²SCAN": 2.53, "PBEsol": 2.23, "RPBE": 2.29}}, {"hop": 3, "from form": 1, "to form": 1, "moves": ["Si goes 4.52 Å, from Si's site to Si's site"], "saddle, eV": {"r²SCAN": 3.4, "PBEsol": 3.23, "RPBE": 3.02}}, {"hop": 4, "from form": 1, "to form": 2, "moves": ["Si goes 4.97 Å along about ⟨001⟩, from Si's site to Si's site"], "saddle, eV": {"r²SCAN": 5.21, "PBEsol": 4.33, "RPBE": 4.55}, "r²SCAN Vineyard prefactor from form 1, THz": 34000.0}], "directions": {"in the basal plane": {"the hops in one period of r²SCAN's route, each in some orientation and sense": [1, 1], "limiting hop": {"r²SCAN": 1, "PBEsol": 1, "RPBE": 1}, "migration barrier, eV": {"r²SCAN": 0.36, "PBEsol": 0.05, "RPBE": 0.25, "spread": "0.31 eV, or 137% of their mean size"}, "activation energy, with its formation, eV": {"r²SCAN": 1.35, "PBEsol": 1.13, "RPBE": 1.07, "spread": "0.28 eV, or 24% of their mean size"}, "r²SCAN migration volume": -7.8, "rates": {"r²SCAN unstable mode, i THz": 3.9, "r²SCAN Vineyard prefactor from form 1, in the fixed cell, THz": 31.0, "prefactor with thermal expansion, as used, THz": 8.5, "log10 of the passages over one such saddle each way, per second, over the number of defects in the lowest form": {"100 °C": {"r²SCAN": 8.0, "PBEsol": 12.2, "RPBE": 9.5, "spread": 4.2}, "300 °C": {"r²SCAN": 9.7, "PBEsol": 12.4, "RPBE": 10.7, "spread": 2.7}, "400 °C": {"r²SCAN": 10.2, "PBEsol": 12.5, "RPBE": 11.0, "spread": 2.3}}}, "log10 of the defect's own diffusion coefficient at 300 °C, in cm²/s": {"r²SCAN": -5.7, "PBEsol": -3.0, "RPBE": -4.7}, "limiting saddle, in r²SCAN": {"moving atoms": [{"element": "Si", "off the straight line": 0.0, "neighbours": {"Si": "4 at 2.73", "Ca": "4 at 3.09"}, "Bader charge": -0.67, "Bader volume": 27.1}], "structure": {"elements, in order": "Si63Ca32", "positions": [[1.9346, -5.5579, -9.7074], [1.9346, -14.5169, -4.5805], [-5.8036, -10.0734, -5.5118], [-0.0089, -2.3128, -0.3517], [-0.0088, -11.0902, 0.3518], [0.0043, -11.1535, -4.574], [0.0043, -11.1847, -15.6389], [5.7905, -12.2854, -0.3863], [-1.9303, -7.8334, 0.3606], [-1.928, -7.8178, -4.5873], [-1.9389, -7.8188, -15.6323], [-1.9388, -10.0372, -10.4672], [5.8167, -5.5852, -9.72], [-1.9303, -10.0518, 5.5258], [-1.9411, -10.0528, -5.5191], [3.6985, -8.771, -0.2298], [3.8593, -8.9295, -9.7056], [-3.8657, -4.4763, -4.5856], [-3.8838, -13.3984, -5.5139], [-3.8603, -6.7805, -10.4582], [3.8779, -11.0901, 0.3518], [3.8648, -11.1535, -4.574], [-3.8734, -6.7171, -5.5324], [-5.8037, -12.3127, -0.3992], [1.9346, -6.7016, 0.0], [1.9345, -7.7972, -4.5947], [1.9345, -7.8212, -15.6325], [1.9345, -10.0511, -10.5081], [-5.8036, -5.6218, -9.7237], [1.9346, -10.0683, 5.5457], [1.9346, -10.0397, -5.5267], [0.0097, -13.4088, -10.5074], [0.1707, -4.6319, 0.2299], [0.0148, -4.4721, -4.5926], [-0.0034, -13.3943, -5.5209], [0.0005, -6.692, -10.5057], [0.0004, -15.6462, -9.7072], [-0.0107, -6.7035, 5.5543], [-0.0107, -6.6995, -5.5544], [-1.9215, -12.2854, -0.3863], [-1.9387, -12.301, -9.7457], [5.7971, -7.8177, -4.5873], [-1.9303, -3.3511, -5.5259], [-1.9303, -5.5695, -0.3607], [-1.9476, -5.5853, -9.7202], [-1.9388, -14.5195, -4.5806], [5.8102, -10.0528, -5.5191], [-3.8787, -8.9411, -0.4009], [-4.0398, -9.0996, -9.8766], [3.8543, -4.4722, -4.5926], [3.8725, -13.3943, -5.5209], [3.8687, -6.6919, -10.5057], [-3.8696, -11.1786, 0.3992], [-3.8584, -11.1712, -4.5521], [3.8798, -6.6994, -5.5544], [1.9346, -12.2488, -0.3827], [1.9346, -12.2871, -9.7049], [-5.8037, -7.8309, -4.5797], [1.9345, -3.3347, -5.5458], [0.1707, -8.7711, -0.2299], [0.0096, -8.9294, -9.7056], [-0.0034, -8.9439, -14.6921], [0.0148, -8.9308, 4.5925], [-5.8036, -10.0709, -2.4258], [1.9345, -14.5198, -7.6723], [-0.0115, -11.1722, -12.5261], [-0.0115, -11.1661, -7.6868], [-1.9565, -7.8366, -12.5219], [-2.0027, -7.86, -7.7542], [-1.8664, -10.0106, -2.3521], [-1.9126, -10.0339, 2.4154], [-3.8649, -13.4391, -2.3985], [-3.8705, -4.4851, -7.6828], [-3.8576, -6.7045, -2.4196], [3.8806, -11.166, -7.6868], [1.9346, -7.8185, -12.5406], [1.9346, -7.7996, -7.6806], [1.9346, -9.9892, -2.3815], [1.9345, -9.9716, 2.3403], [0.0014, -13.3855, -2.4237], [-0.0042, -4.4315, -7.708], [-0.0138, -6.6894, -2.3951], [-0.0137, -6.7136, 2.3951], [-1.9126, -3.3689, -2.4155], [5.8717, -7.86, -7.7543], [5.7356, -10.0106, -2.3522], [-1.9566, -14.5016, -7.691], [3.8676, -13.3855, -2.4238], [3.8733, -4.4315, -7.7079], [3.8829, -6.6894, -2.3952], [-3.8553, -11.1812, -7.7113], [1.9345, -3.4312, -2.3405], [-5.8037, -7.8813, -7.7249], [-0.0042, -8.9714, 7.7079], [0.0014, -8.9527, -17.7892]]}}}, "along c": {"the hops in one period of r²SCAN's route, each in some orientation and sense": [4, 2, 4, 1], "limiting hop": {"r²SCAN": 4, "PBEsol": 4, "RPBE": 4}, "migration barrier, eV": {"r²SCAN": 5.21, "PBEsol": 4.33, "RPBE": 4.55, "spread": "0.88 eV, or 19% of their mean size"}, "activation energy, with its formation, eV": {"r²SCAN": 6.19, "PBEsol": 5.41, "RPBE": 5.37, "spread": "0.83 eV, or 15% of their mean size"}, "r²SCAN migration volume": 0.5, "rates": {"r²SCAN unstable mode, i THz": 6.9, "r²SCAN Vineyard prefactor from form 1, in the fixed cell, THz": 34000.0, "doubt": "This prefactor is over a hundred times our hops' median. Higher saddles tend to have larger ones, as they soften more of the vibrations. We haven't tested whether the harmonic approximation holds there, so these rates may be far off.", "prefactor with thermal expansion, as used, THz": 38000.0, "log10 of the passages over one such saddle each way, per second, over the number of defects in the lowest form": {"100 °C": {"r²SCAN": -53.8, "PBEsol": -41.9, "RPBE": -44.9, "spread": 11.9}, "300 °C": {"r²SCAN": -29.2, "PBEsol": -21.5, "RPBE": -23.5, "spread": 7.7}, "400 °C": {"r²SCAN": -22.4, "PBEsol": -15.9, "RPBE": -17.5, "spread": 6.5}}}, "log10 of the defect's own diffusion coefficient at 300 °C, in cm²/s": {"r²SCAN": -43.8, "PBEsol": -36.1, "RPBE": -38.1}, "limiting saddle, in r²SCAN": {"moving atoms": [{"element": "Si", "off the straight line": 0.0, "neighbours": {"Ca": "3 at 2.70", "Si": "3 at 2.96"}, "Bader charge": -0.65, "Bader volume": 28.9}], "structure": {"elements, in order": "Si63Ca32", "positions": [[1.9345, -5.5845, -9.7069], [1.9353, -14.5193, -4.5761], [-5.8034, -10.0493, -7.4816], [0.0192, -2.3562, -0.2344], [0.0033, -11.1548, 0.407], [0.0238, -11.1616, -4.5607], [-0.0056, -11.1319, -15.6246], [5.7949, -12.2917, -0.3827], [-2.0161, -7.8654, 0.2715], [-1.9322, -7.8168, -4.584], [-1.9453, -7.8244, -15.6114], [-2.051, -10.0067, -10.3404], [5.8146, -5.5956, -9.6992], [-1.9394, -10.0773, 5.5459], [-1.9013, -10.065, -5.5181], [3.7729, -8.8584, -0.235], [3.8839, -8.9396, -9.6989], [-3.8505, -4.4504, -4.5607], [-3.8406, -13.4262, -5.518], [-3.8887, -6.8242, -10.3407], [3.8655, -11.1549, 0.407], [3.8451, -11.1608, -4.5605], [-3.8631, -6.6653, -5.5184], [-5.8036, -12.2135, -0.5282], [1.9348, -7.2712, 0.1946], [1.9344, -7.7996, -4.5665], [1.9344, -7.8244, -15.6182], [1.9343, -10.0415, -10.4886], [-5.8038, -5.489, -9.8351], [1.9351, -10.0553, 5.5222], [1.9342, -10.0409, -5.5049], [0.0619, -13.4382, -10.634], [0.476, -4.7416, 0.1956], [0.0161, -4.4773, -4.5666], [-0.0055, -13.4, -5.5118], [-0.0029, -6.7034, -10.4884], [0.0094, -15.631, -9.7377], [-0.0334, -6.7217, 5.4334], [-0.0077, -6.7061, -5.5325], [-1.926, -12.2922, -0.3824], [-1.8531, -12.3331, -9.8348], [5.8021, -7.8167, -4.5842], [-1.9248, -3.3566, -5.505], [-1.8185, -5.539, -0.2345], [-1.9457, -5.5961, -9.6989], [-1.9291, -14.5452, -4.5605], [5.7704, -10.0647, -5.5181], [-3.9312, -8.9709, -0.5277], [-4.3455, -9.2096, -9.9108], [3.8522, -4.4778, -4.5665], [3.8756, -13.3991, -5.5119], [3.872, -6.7034, -10.4885], [-3.8786, -11.1635, 0.3687], [-3.8355, -11.1891, -4.6723], [3.8769, -6.7067, -5.5324], [1.9344, -12.2827, -0.3824], [1.9346, -12.2968, -9.7375], [-5.8038, -7.7794, -4.6738], [1.9343, -3.3422, -5.5327], [0.0965, -8.8585, -0.2354], [-0.0151, -8.9394, -9.6988], [-0.0192, -8.9173, -14.6669], [-0.0276, -8.959, 4.5882], [-5.8036, -10.0514, -2.7259], [1.9348, -14.5194, -7.6745], [-0.0246, -11.1375, -12.5241], [0.0477, -11.1555, -7.6847], [-1.9589, -7.8322, -12.4958], [-2.0379, -7.8781, -7.7226], [-1.8955, -10.0469, -2.4177], [-1.9467, -10.1001, 2.4216], [-3.8547, -13.4398, -2.4178], [-3.833, -4.4322, -7.6848], [-3.8443, -6.6701, -2.4176], [3.8214, -11.1552, -7.6846], [1.9345, -7.8191, -12.5201], [1.9344, -7.8147, -7.6743], [1.9346, -10.0246, -2.3895], [1.9347, -9.9346, 2.3828], [-0.0008, -13.403, -2.4137], [0.0032, -4.4698, -7.6744], [0.0114, -6.6951, -2.3484], [-0.3906, -6.9279, 2.3786], [-1.9106, -3.3646, -2.3895], [5.9068, -7.8776, -7.7229], [5.7651, -10.0466, -2.4179], [-1.9222, -14.568, -7.6847], [3.8698, -13.4026, -2.4137], [3.8657, -4.47, -7.6745], [3.8573, -6.6949, -2.3484], [-3.4782, -11.396, -7.7269], [1.9343, -3.3647, -2.349], [-5.804, -7.3633, -7.727], [-0.0143, -8.9719, 7.6884], [-0.0361, -8.8999, -17.7911]]}}}}, "for reference, copper's vacancy, calculated alike": {"migration barrier, eV": {"r²SCAN": 0.81, "PBEsol": 0.82, "RPBE": 0.69}, "activation energy, with its formation, eV": {"r²SCAN": 1.96, "PBEsol": 2.07, "RPBE": 1.68}}, "doubts": ["Some of these results are doubtful; see the notes after them."], "notes_on_the_results": {"doubts": ["The potential's search left paths untried or unsettled that might be lower along c."]}, "run_times": ["r²SCAN relaxation of the crystal, and its stresses in each functional, in our DFT code (6 atoms): 189 s on 16 vCPUs (AMD EPYC).", "r²SCAN relaxation in our DFT code, 3 runs (95 to 96 atoms): 13 to 46 s each on 16 vCPUs (AMD EPYC).", "r²SCAN single point, with a search for lower electronic states, in our DFT code (96 atoms): 115 s on 16 vCPUs (AMD EPYC).", "PBEsol single point, with a search for lower electronic states, in our DFT code (96 atoms): 64 s on 16 vCPUs (AMD EPYC).", "RPBE single point, with a search for lower electronic states, in our DFT code (96 atoms): 92 s on 16 vCPUs (AMD EPYC).", "r²SCAN vibrations in our DFT code, 5 runs (95 to 96 atoms): 14 to 100 s each on one H200.", "search for forms and paths on a learned potential (95 atoms): 4,820 s on 16 vCPUs (AMD EPYC).", "r²SCAN single points on proposed structures in our DFT code, 4 runs (95 atoms): 69 to 137 s each on 16 vCPUs (AMD EPYC).", "r²SCAN climbing-image elastic band in our DFT code, 4 runs (95 atoms): 17 to 26 s each on one H200.", "r²SCAN single point, with a search for lower electronic states, in our DFT code, 6 runs (95 atoms): 13 to 30 s each on one H200.", "PBEsol single point, with a search for lower electronic states, in our DFT code, 6 runs (95 atoms): 12 to 18 s each on one H200.", "RPBE single point, with a search for lower electronic states, in our DFT code, 6 runs (95 atoms): 10 to 25 s each on one H200."]}